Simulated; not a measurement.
{"formula": "Ba3Pd7Ga2", "space_group": "R-3m", "property": "orbital make-up of the electronic states", "method": {"name": "r²SCAN, with Löwdin's projections of the states", "program": "our DFT code", "known_error": "In our tests on 61 crystals, our DFT code and VASP agreed within 0.05 eV on a centre and 1 point on a share nine times in ten, but another choice of orbitals often changes a share by 10 to 60% of itself, and typically moves a centre by 0.1 eV, or by 0.3 for an early metal's d and 0.7 for a metal's p."}, "notes": ["Our DFT code projects the states on free atoms' orbitals, made orthogonal by Löwdin's method, and our own script averages over energy, so counts and shares are approximate.", "A shell's centre is the mean energy of the middle 80% of its filled states, over all its element's atoms, and its marks are the means around their 10% and 90% points. Its count includes its share of the bonds, so a formally empty shell has one too.", "Energies are from the Fermi level, and states are counted down to −12 eV, or −17 for Ba 5p, Ga 4s and Ga 4p. A shell may have gaps between its marks, so its centre is a mean and needn't be a level. Weight in a distant band can pull a mark far out, and the centre too.", "Densities of states are of both spins, and are converged to about 5%, except beside narrow peaks and in dips. Those at the Fermi level are averaged over about 0.1 eV, so beside a steep edge they take in its tail.", "The rest of the states lies in shells that aren't named, such as most elements' outer s, or in no orbital, as between the atoms. Most metals' empty p shells aren't projected on, so their neighbours' counts and shares take in part of that weight.", "The empty d shell of Ba is projected on for the shares, and not for the counts.", "The d shell of Ba is wide enough to take in part of the neighbours' states, so its weight at the Fermi level can be too high.", "These states are calculated without spin–orbit coupling, which would split Ba 5p."], "values": {"filled_shells": {"Ba 5p": {"electrons_per_atom": 5.9, "centre_eV": -13.86, "lower_mark_eV": -14.5, "upper_mark_eV": -12.7}, "Pd 4d": {"electrons_per_atom": 9.5, "centre_eV": -2.95, "lower_mark_eV": -4.3, "upper_mark_eV": -1.7}, "Ga 4s": {"electrons_per_atom": 1.3, "centre_eV": -6.76, "lower_mark_eV": -8.5, "upper_mark_eV": -1.4}, "Ga 4p": {"electrons_per_atom": 2.2, "centre_eV": -3.34, "lower_mark_eV": -6.9, "upper_mark_eV": -0.4}}, "states_at_the_fermi_level_per_eV_per_atom": 0.32, "mean_states_per_eV_per_atom_in_ranges_from_the_fermi_level": {"−1.5 to 0 eV": 0.38, "−0.3 to 0 eV": 0.4, "0 to 0.3 eV": 0.36, "0 to 1.5 eV": 0.45}, "shares_at_the_fermi_level_percent": {"Pd 4d": 29, "Ga 4p": 24, "Ba 5d": 23, "Ga 4s": 3, "the rest": 19}, "states_at_the_fermi_level_per_eV_per_atom_of_its_element": {"Ba 5d": 0.3, "Pd 4d": 0.16, "Ga 4s": 0.066, "Ga 4p": 0.47}}, "structure": {"cell": {"a": 5.773, "c": 25.763}, "sites": [["Ba", "3a", 0, 0, 0], ["Ba", "6c", 0, 0, 0.1408], ["Pd", "3b", 0, 0, 0.5], ["Pd", "18h", 0.1638, 0.8362, 0.4079], ["Ga", "6c", 0, 0, 0.3312]], "relaxed_in": "r²SCAN", "starting_structure": "a guess, made by putting other elements into a structure that a learned potential had relaxed, and scaling its cell"}, "ground_state": {"method": "r²SCAN", "program": "our DFT code", "energy_above_hull_meV_per_atom": 16, "magnetic_order": "none"}, "notes_on_the_results": {"notes": ["Within 1.5 eV of the Fermi level the density of states, per eV and atom and averaged over about 0.1 eV, is highest (0.66) at the lower end of that range. Within 1.5 eV of the Fermi level it is lowest (0.23) at −1.05 eV."]}, "run_times": {"this_property": ["Our DFT code, r²SCAN single point with density of states, 2 runs (12 atoms, 7×7×7 k-mesh, 14×14×14 k-mesh for the density of states): 59 to 64 s each on 16 vCPUs (Intel Xeon).", "Of these, the runs added for the analysis of the shells (methods run: r²SCAN) used 16 vCPU-minutes.", "Of these, the runs added for the analysis of the Fermi level (methods run: r²SCAN) used 17 vCPU-minutes.", "A calculation may also rest on runs that weren't added for it."]}}